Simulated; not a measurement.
{"series": "Single impacts of Ar at 15 eV on amorphous Al₂O₃, along the normal, aimed at a point 0.1 Å from the highest atom of the first element in the host's formula", "what_changes": "the surface's ending or coverage, and with it the atoms at the aim", "about": "These values are gathered from the members' own records, and the series may have further members that aren't given here. A pair of members is compared in the methods that have both. The methods disagree on it if two put it in opposite orders, each by more than any stated margin, and it's otherwise too close to tell if one is within that margin. Signs are counted likewise. A percentage is null where the mean size is within the margin. Agreement between methods doesn't show that they're right.", "quantities": [{"quantity": "the share of its energy that the projectile takes away, in %", "methods_and_checks": ["Each value is from one trajectory of a neutral atom into a slab at rest, by Born–Oppenheimer dynamics in VASP in the functional that is named. It hasn't been checked against measurements. The periodic cells are small, which can change what leaves and the damage. Such cells were tested against much larger ones with Ar, on a learned potential. Where either cell lost an atom off its top, both lost as many in about 70%. The counts of broken bonds differed by 28% of their mean. Bonds are judged by distance."], "members": [{"member": "a rearranged form of amorphous Al₂O₃ with F", "note": "In r²SCAN: The Ar is reflected, and keeps 0.84 eV (5.6% of its energy). Nothing else leaves within 267 fs. Once relaxed, atoms of the slab that have moved by over 1 Å: 1 Al and 1 F (the deepest began level with the host's top). The furthest move is 2.75 Å. Bonds between its remaining atoms that are broken: 2 Al–F. New ones: 2 Al–F (1.71 to 1.80 Å).", "r²SCAN": 5.6}, {"member": "bare amorphous Al₂O₃", "note": "In r²SCAN: The Ar is reflected, and keeps 1.21 eV (8.1% of its energy). Nothing else leaves within 192 fs. Once relaxed, atoms of the slab that have moved by over 1 Å: none. The furthest move is 0.92 Å. Bonds between its remaining atoms that are broken: 1 Al–O. New ones: 3 Al–O (1.84 to 1.96 Å). Its own record lists a doubt.", "r²SCAN": 8.1}]}, {"quantity": "the projectile's greatest depth beneath the top layer of Al atoms, in Å", "methods_and_checks": ["Each value is from one trajectory of a neutral atom into a slab at rest, by Born–Oppenheimer dynamics in VASP in the functional that is named. It hasn't been checked against measurements. That layer's height is the one above which the slab at rest has about one such atom per 30 Å²."], "members": [{"member": "a rearranged form of amorphous Al₂O₃ with F", "note": "Its highest Al, which is bonded to 3 O and 1 F, lies 0.9 Å above that layer, and its highest atom of any kind 2.3 Å.", "r²SCAN": -2.34}, {"member": "bare amorphous Al₂O₃", "note": "Its highest Al, which is bonded to 3 O, lies 0.8 Å above that layer, and its highest atom of any kind 1.3 Å. Its own record lists a doubt.", "r²SCAN": -2.13}]}, {"quantity": "the greatest kinetic energy of any of the slab's atoms, in eV", "methods_and_checks": ["Each value is from one trajectory of a neutral atom into a slab at rest, by Born–Oppenheimer dynamics in VASP in the functional that is named. It hasn't been checked against measurements."], "members": [{"member": "a rearranged form of amorphous Al₂O₃ with F", "r²SCAN": 7.91}, {"member": "bare amorphous Al₂O₃", "note": "Its own record lists a doubt.", "r²SCAN": 8.23}]}, {"quantity": "the potential energy at the step with the greatest force on the projectile, in eV", "methods_and_checks": ["Single points in VASP on structures from one r²SCAN trajectory for each member, counted from the slab at rest and the projectile far away. All the methods share those structures, and what an impact leaves is partly chance, so their agreement doesn't make a jump between members a trend. No such energy has been checked against a measurement."], "members": [{"member": "a rearranged form of amorphous Al₂O₃ with F", "r²SCAN": 4.2, "r²SCAN+rVV10": 4.11, "PBEsol": 3.94, "RPBE": 4.5}, {"member": "bare amorphous Al₂O₃", "note": "Its own record lists a doubt.", "r²SCAN": 8.42, "r²SCAN+rVV10": 8.3, "PBEsol": 8.12, "RPBE": 9.1}], "agreement": {"margin": 0.2, "all methods": {"on_each_member's_sign": {"agree": 2, "disagree": 0}, "on_each_pair's_order": {"agree": 1, "disagree": 0}}, "r²SCAN+rVV10 against r²SCAN": {"on_each_member's_sign": {"agree": 2, "disagree": 0}, "on_each_pair's_order": {"agree": 1, "disagree": 0}, "mean_difference": -0.105, "mean_absolute_difference_as_percent_of_the_mean_size": 1.7, "mean_absolute_difference_in_changes_between_members_as_percent_of_their_mean_size": 0.7}, "PBEsol against r²SCAN": {"on_each_member's_sign": {"agree": 2, "disagree": 0}, "on_each_pair's_order": {"agree": 1, "disagree": 0}, "mean_difference": -0.28, "mean_absolute_difference_as_percent_of_the_mean_size": 4.4, "mean_absolute_difference_in_changes_between_members_as_percent_of_their_mean_size": 0.9}, "RPBE against r²SCAN": {"on_each_member's_sign": {"agree": 2, "disagree": 0}, "on_each_pair's_order": {"agree": 1, "disagree": 0}, "mean_difference": 0.49, "mean_absolute_difference_as_percent_of_the_mean_size": 7.8, "mean_absolute_difference_in_changes_between_members_as_percent_of_their_mean_size": 9.0}}}, {"quantity": "the lasting energy of the relaxed slab and of all that left it, in eV", "methods_and_checks": ["Single points in VASP on structures from one r²SCAN trajectory for each member, counted from the slab at rest and the projectile far away. All the methods share those structures, and what an impact leaves is partly chance, so their agreement doesn't make a jump between members a trend. No such energy has been checked against a measurement. The periodic cells are small, which can change what leaves and the damage. Such cells were tested against much larger ones with Ar, on a learned potential. Where either cell lost an atom off its top, both lost as many in about 70%. The counts of broken bonds differed by 28% of their mean. Bonds are judged by distance."], "members": [{"member": "a rearranged form of amorphous Al₂O₃ with F", "r²SCAN": 1.37, "r²SCAN+rVV10": 1.34, "PBEsol": 1.29, "RPBE": 1.37}, {"member": "bare amorphous Al₂O₃", "note": "Its own record lists a doubt.", "r²SCAN": 0.46, "r²SCAN+rVV10": 0.43, "PBEsol": 0.36, "RPBE": 0.55}], "agreement": {"margin": 0.3, "all methods": {"on_each_member's_sign": {"agree": 2, "disagree": 0}, "on_each_pair's_order": {"agree": 1, "disagree": 0}}, "r²SCAN+rVV10 against r²SCAN": {"on_each_member's_sign": {"agree": 2, "disagree": 0}, "on_each_pair's_order": {"agree": 1, "disagree": 0}, "mean_difference": -0.03, "mean_absolute_difference_as_percent_of_the_mean_size": 3.3, "mean_absolute_difference_in_changes_between_members_as_percent_of_their_mean_size": 0.0}, "PBEsol against r²SCAN": {"on_each_member's_sign": {"agree": 2, "disagree": 0}, "on_each_pair's_order": {"agree": 1, "disagree": 0}, "mean_difference": -0.09, "mean_absolute_difference_as_percent_of_the_mean_size": 9.8, "mean_absolute_difference_in_changes_between_members_as_percent_of_their_mean_size": 2.2}, "RPBE against r²SCAN": {"on_each_member's_sign": {"agree": 2, "disagree": 0}, "on_each_pair's_order": {"agree": 1, "disagree": 0}, "mean_difference": 0.045, "mean_absolute_difference_as_percent_of_the_mean_size": 4.9, "mean_absolute_difference_in_changes_between_members_as_percent_of_their_mean_size": 9.9}}}]}